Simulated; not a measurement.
{"property": "nucleation of a metal on a surface: a small cluster, flat against heaped", "metal": "Au", "atoms": 3, "substrate": "monolayer MoSe₂", "series": ["Au clusters on monolayer MoSe₂, by the number of atoms", "Clusters of 3 atoms on monolayer MoSe₂, by the metal", "Clusters of 3 Au atoms, by the substrate"], "slab": "It's one free-standing layer. Its cell has 48 atoms.", "method": "Plane-wave PAW DFT, with a dipole correction, a 2×2 k-mesh and 0.03 eV of Gaussian smearing, from which the energies are extrapolated to none. r²SCAN+rVV10 (cutoff 450 eV) chose the structures. PBEsol (420 eV) and rev-vdW-DF2 (420 eV) relaxed those again wherever they give a value, with no wider search. Each of these has its own lattice constant. In the DFT code each final energy had a search for lower electronic states with collinear spins, which doesn't try every magnetic order. There is no spin–orbit, zero-point or thermal term, and no vibrations were calculated. The free atom is in each method's lowest state, which needn't be the real atom's.", "search": "The learned potentials PET-MAD-S v1.6.0 and PET-OMat-S v1.0.0 (with D3) and a third one relaxed 370 random, grown and altered starts, and any that split or came within 4.3 Å of its periodic image was dropped. r²SCAN+rVV10 at 450 eV on a 1×1 k-mesh shifted off Γ began to relax 10 of their low structures, and went on with 6, of which 2 had the full settings. A potential also chose some of the relaxations' steps, but every structure here ends on DFT's own forces (at most 0.06 eV/Å, or 0.08 in the other relaxed methods).", "definitions": "A cluster is heaped if an atom sits on top of others, or stands over 1.2 Å above one and clearly further from the slab, so an upright one counts. Any other is called flat, and can be tilted, puckered or even three-dimensional. Either may be a saddle. One under which a bond of the slab has parted counts apart, as reacted. Reactions, alloying and defects weren't searched for. But for their difference, the energies are of the lower of flat and heaped, and a positive binding is a gain.", "known_errors": "This method missed our own marks against measurements. In r²SCAN+rVV10, dimers' binding on metals had a median error of 47% (0.09 eV; always guessing the measured median gives 34%), too strong in 6 of 14, with the right sign in 10 of 11 changes over 0.1 eV. Lone atoms' binding, nearly all on metals, had a median error of 26% (0.53 eV; always guessing the measured median gives 15%), too strong in 21 of 26, with the right sign in 48 of 62 changes over 0.1 eV. Whether the flat cluster of six is the lower gave the observed wetting in 50 of 59 pairs, and wrongly said 'wets' in 9 and 'does not wet' in 0, while guessing that metals alone are wetted gets 50. No nitride, silica or passivated face was among these. A search of twice the effort from another seed, on 25 random pairs of this sort, ended over 0.1 eV lower for 8 of 129 structures and as much higher for 1 (by at most 1.2 eV, or 11% of that one's binding against free atoms). It found 6 forms that the first hadn't, and missed 3. With a denser mesh (and a metal one layer thicker) or a wider sheet, the binding per atom of 12 clusters of four against free atoms moved by at most 0.09 eV (2%). Heaped less flat moved by at most 0.11 eV (10% of its mean size), but for one case whose new search missed the lowest heap, by 2.0 eV.", "energies_eV": {"binding per atom, against lone adatoms": {"r²SCAN+rVV10": 1.02, "PBEsol": 0.96, "rev-vdW-DF2": 0.92}, "binding of the last atom, against a lone adatom": {"r²SCAN+rVV10": 1.21, "PBEsol": 1.14, "rev-vdW-DF2": 1.02}, "energy per atom over the bulk metal": {"r²SCAN+rVV10": 1.76, "PBEsol": 1.67, "rev-vdW-DF2": 1.51}, "binding per atom, against free atoms": {"r²SCAN+rVV10": 2.06, "PBEsol": 2.06, "rev-vdW-DF2": 1.86}}, "agreement_on_the_sign": {"binding per atom, against lone adatoms": "all 3 methods agree"}, "forms_not_found": {"flat": "Of the flat structures that r²SCAN+rVV10 followed, 2 became heaped."}, "structures_in_r²SCAN+rVV10": {"surface_cell_ang": [[13.22, 0.0], [6.61, 11.44]], "heaped": {"shape": "planar", "raised_atoms": 1, "distances_between_neighbours_ang": [2.55, 2.56], "each_atom's_nearest_in_the_slab_ang": ["Se 2.48", "Se 2.46", "Se 4.37"], "heights_over_the_clean_slab's_highest_atom_but_H_ang": [2.22, 2.23, 4.03], "largest_move_of_a_slab_atom_but_H_ang": 0.03, "bader_charge_e": -0.14, "atoms'_Hirshfeld_moments_muB": [0.2, 0.2, 0.2], "moment_of_the_cell_muB": 1.0, "highest_filled_and_lowest_empty_level_on_the_mesh_from_the_vacuum_eV": [-4.62, -4.4], "binding_within_the_cluster_lifted_off_and_frozen_eV": 3.85, "binding_of_that_frozen_cluster_to_the_slab_eV": 2.32, "distance_to_its_periodic_image_ang": 10.2, "atoms_from_its_middle_ang": ["Au 1.56 -0.91 -0.61", "Au -1.56 0.90 -0.60", "Au 0.00 0.00 1.20"], "nearest_slab_atoms_ang": ["Se -2.43 1.40 -2.85", "Se 2.50 -1.45 -2.84", "Se -0.79 -1.47 -2.84", "Se 0.87 1.41 -2.84"]}}, "lone_adatom": {"binding_against_the_free_atom_eV": {"r²SCAN+rVV10": 1.04, "PBEsol": 1.11, "rev-vdW-DF2": 0.94}, "in_r²SCAN+rVV10": {"each_atom's_nearest_in_the_slab_ang": ["Se 2.78, Se 2.79, Se 2.82"], "heights_over_the_clean_slab's_highest_atom_but_H_ang": [2.06], "largest_move_of_a_slab_atom_but_H_ang": 0.02, "bader_charge_e": -0.06, "atoms'_Hirshfeld_moments_muB": [0.5], "moment_of_the_cell_muB": 1.0, "highest_filled_and_lowest_empty_level_on_the_mesh_from_the_vacuum_eV": [-5.12, -4.64]}}, "free_atom's_unpaired_electrons": {"r²SCAN+rVV10": 1.0, "PBEsol": 1.0, "rev-vdW-DF2": 1.0, "HSE06+D3(BJ)": 1.0}, "bulk_metal_cohesive_energy_eV": {"r²SCAN+rVV10": 3.82, "PBEsol": 3.73, "rev-vdW-DF2": 3.37}, "clean_slab_in_r²SCAN+rVV10": {"band_edges_from_the_vacuum_on_a_3x3_mesh_through_Gamma_eV": [-5.58, -4.01]}, "other_runs": "Those of the lone adatom, the clean slab and the other references are in this pair's record of two atoms, and each smaller cluster's in its own.", "run_times": ["relaxations with a learned potential, and not DFT, 3 runs (51 atoms): 1 to 15 s each on one shared H100.", "search for a cluster's structures on the learned potential PET-MAD-S v1.6.0 (51 atoms): 178 s on 8 vCPUs (AMD EPYC).", "search for a cluster's structures on the learned potential PET-OMat-S v1.0.0 (51 atoms): 120 s on 8 vCPUs (Intel Xeon).", "r²SCAN+rVV10 points of a first look at a cluster (first steps chosen on PET-MAD-S v1.6.0, corrected to them), in the DFT code, 3 runs (51 atoms): 99 to 202 s each on 8 vCPUs (AMD EPYC, AMD EPYC 9755, Intel Xeon).", "r²SCAN+rVV10 points of a first look at a cluster (first steps chosen on PET-OMat-S v1.0.0, corrected to them), in the DFT code, 3 runs (51 atoms): 110 to 223 s each on 8 vCPUs (AMD EPYC, AMD EPYC 9755, Intel Xeon).", "r²SCAN+rVV10 points of a first look at a cluster, in the DFT code, 4 runs (51 atoms): 84 to 220 s each on 8 vCPUs (AMD EPYC, Intel Xeon).", "r²SCAN+rVV10 points that relax a cluster (first steps chosen on PET-OMat-S v1.0.0, corrected to them), in the DFT code (51 atoms): 704 s on 8 vCPUs (Intel Xeon).", "r²SCAN+rVV10 points that relax a cluster (first steps chosen on PET-MAD-S v1.6.0, corrected to them), in the DFT code, 2 runs (51 atoms): 130 to 1,082 s each on 8 vCPUs (Intel Xeon).", "r²SCAN+rVV10 points that relax a cluster, in the DFT code (51 atoms): 754 s on 8 vCPUs (Intel Xeon).", "r²SCAN+rVV10 points that relax a cluster, with the search for lower states, in the DFT code (51 atoms): 508 s on 16 vCPUs (AMD EPYC).", "r²SCAN+rVV10 points that relax a cluster, with the search for lower states (first steps chosen on PET-OMat-S v1.0.0, corrected to them), in the DFT code (51 atoms): 499 s on 16 vCPUs (AMD EPYC).", "PBEsol points that relax a cluster, with the search for lower states, in the DFT code (51 atoms): 232 s on 16 vCPUs (Intel Xeon).", "rev-vdW-DF2 points that relax a cluster, with the search for lower states, in the DFT code (51 atoms): 444 s on 16 vCPUs (Intel Xeon).", "r²SCAN+rVV10 single points of a cluster lifted off its slab, with the search for lower states, in the DFT code (3 atoms): 68 s on 8 vCPUs (AMD EPYC 9755)."]}